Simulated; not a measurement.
{"material": "Cmcm Ta₃N₅(001) on R-3m NaTmS₂(0001)", "family": "junctions of semiconductors and insulators", "design": {"substrate": "NaTmS2", "film": "Ta3N5", "fit": 1}, "method": "One abrupt interface between two stoichiometric slabs in vacuum, at 0 K, with the film strained to the substrate. Indices are on the axes of each space group's standard setting. Each crystal was relaxed beforehand in r²SCAN+rVV10 in VASP. The learned potential PET-MAD ranked its faces and endings, and with D3 chose the arrangement, and but for magnetic metals and some other magnets set the film's thinning and inner displacements and each slab's far face, which DFT holds as they are. r²SCAN+rVV10 in our DFT code (PAW, 480 eV, dipole correction) relaxed up to 6 Å on each side of the interface, and the same atoms of each slab alone, for up to three pairs of endings. The values are those of the pair with the highest work of separation less the cost of its two cuts, which is the potential's less what the bare slabs gain in DFT. Band edges are those of the unstrained bulk crystals in HSE06, plus any spin–orbit shift from r²SCAN in VASP, lined up by the atoms' potentials in each slab's middle, and followed to the interface along any field there.", "check_against_measurements": {"summary": "The valence offsets were compared with published measurements on 103 pairs, whatever face was measured, and the conduction offsets on 40, many of them derived from measured gaps. They were 0.91 and 0.93 eV off (root mean square). Half of the valence offsets were within 0.38 eV, but 19 missed by over 1 eV, and the worst by 3.9 eV. Sorted afterwards, those with a face that is said to be made neutral by a partly filled plane, or with a warning of a field, did no better than predicting no change, and those with a gap of over 6 eV were about 1.2 eV off. The work and the dipole are unchecked. About a fifth of the library was added after this comparison: most of its magnets, ordered alloys and semimetals, every crystal of over 24 atoms, and those with Pr, Nd or a noble gas.", "properties": {"valence offset": {"bar": "missed, with a mean error in a change of 0.92 eV, against a bar of 0.35 and 1.76 for predicting no change", "least_change_taken_as_resolved": "0.95 eV"}, "conduction offset": {"bar": "missed, with a mean error in a change of 0.70 eV, against a bar of 0.35 and 1.42 for predicting no change", "least_change_taken_as_resolved": "0.95 eV"}}}, "known_limit": "Where our DFT code holds a lanthanide's 4f shell in the core, it uses pslibrary's PAW files with an added f projector. That projector was set by agreement with VASP, so a repeat in VASP isn't wholly independent. Our DFT code often warns that a k-mesh, which is shifted off Γ, lacks the crystal's symmetry. For 107 bulk crystals with that warning, the HSE06 gaps were within 0.1 eV of VASP's. Its effect on the slabs is untested.", "warnings": ["The 4f electrons of Tm are held in the core, as for a trivalent atom, by pslibrary's PAW files with an added f projector that was set by agreement with VASP.", "Nothing tests how far the two crystals would react in time, or whether this interface could be grown. Other faces, endings or oxygen contents can give very different values."], "caution": "Some of these results are doubtful; see the notes after them.", "substrate": {"formula": "NaTmS2", "space_group": "R-3m", "lattice_lengths_A": [3.896, 3.896, 19.649], "face": "(0001)", "cells_in_the_ending": 2, "outer_planes_before_relaxing": "Na, S₂ at 1.8 Å", "on_the_relaxed_bare_face": "each element's outermost atom lies at a depth of 0.0 Å for Na, 1.4 Å for S and 2.9 Å for Tm", "hse06_gap_eV": 3.17, "r2scan_rvv10_gap_without_spin_orbit_coupling_eV": 2.67, "spin_orbit_coupling_included": true, "bare_ionisation_energy_eV": 3.58, "bare_electron_affinity_eV": 0.41}, "film": {"formula": "Ta3N5", "space_group": "Cmcm", "lattice_lengths_A": [3.874, 10.24, 10.272], "face": "(001)", "cells_in_the_ending": 1, "outer_planes_before_relaxing": "TaN, N at 0.6 Å, TaN at 2.0 Å", "on_the_relaxed_bare_face": "each element's outermost atom lies at a depth of 0.0 Å for N and 0.2 Å for Ta", "note": "The lattice lengths are the unstrained crystal's, and the bare levels the strained film's.", "hse06_gap_eV": 2.24, "r2scan_rvv10_gap_without_spin_orbit_coupling_eV": 1.58, "spin_orbit_coupling_included": true, "bare_ionisation_energy_eV": 5.32, "bare_electron_affinity_eV": 3.08}, "fit": "4 cells of Ta₃N₅(001) on 6 of NaTmS₂(0001), with [100] along [11-20], in 78.9 Å² and 232 atoms; the film is strained by +0.6% and −1.1% in the plane and +0.3% along its normal", "values": {"valence_offset_eV": 0.63, "conduction_offset_eV": -0.3, "work_of_separation_J_per_m2": 1.01, "shortest_distance_across_A": 2.27, "interface_dipole_eV": 2.37, "alignment": "straddling (type I), with the lower conduction edge in Ta₃N₅ and the higher valence edge in Ta₃N₅"}, "standard_errors": {}, "definitions": {"valence_offset_eV": "The film's valence edge less the substrate's.", "conduction_offset_eV": "The film's conduction edge less the substrate's.", "work_of_separation_J_per_m2": "The energy to part the interface into two relaxed slabs, with the film still strained.", "shortest_distance_across_A": "The shortest distance between an atom of the substrate and one of the film.", "interface_dipole_eV": "How far joining raises the film's levels against the substrate's, from where a common vacuum level puts them."}, "search": ["the learned potential PET-MAD, with D3's dispersion, relaxed 32 placings, and has a work of separation of 1.13 J/m² for this one", "NaTmS₂(0001) is made neutral by a partly filled outer plane, and ends, before relaxing and in 2 cells of its face, in Na, S₂ at 1.8 Å", "Ta₃N₅ ends, before relaxing and in one cell of its face, in TaN, N at 0.6 Å, TaN at 2.0 Å", "the potential has no spin, and was given Y in place of Tm"], "other_endings": [], "bonding": "shortest distance across 2.27 Å (N–Na, the film's atom first); contacts within 1.17 times their covalent radii and 0.7 Å of both atoms' shortest: N–Na 7.6 per nm² at 2.27–2.54 Å, Ta–S 5.1 per nm² at 2.77–2.86 Å, Ta–Na 3.8 per nm² at 3.02–3.11 Å", "structure": {"cell_A": [[-1.948, 3.374, 0.0], [-17.532, -10.122, 0.0], [0.0, 0.0, 60.48]], "symbols": "Na S S Tm Tm S S Na Na S S Tm Tm S S Na Na S S Tm Tm S S Na Na S S Tm Tm S S Na Na S S Tm Tm S S Na Na S S Tm Tm S S Na Na S S Tm Tm S S Na Na S S Tm Tm S S Na Na S S Tm Tm S S Na Ta N N Ta N N N Ta Ta N N Ta N N N Ta Ta N N Ta N N N Ta Ta N N Ta N N N Ta Ta N N Ta N N N Ta Ta N N Ta N N N Ta Ta N N Ta N N N Ta Ta N N Ta N N N Ta Ta N N Ta N N N Ta Ta N N Ta N N N Ta Ta N N Ta N N N Ta Ta N N Ta N N N Ta Ta N N Ta N N N Ta Ta N N Ta N N N Ta Ta N N Ta N N N Ta Ta N N Ta N N N Ta Ta N N Ta N N N Ta Ta N N Ta N N N Ta Ta N N Ta N N N Ta Ta N N Ta N N N Ta", "substrate_atoms": 72, "positions_from_the_learned_potential_A": [[-3.92, -0.02, 7.87], [-5.85, -1.12, 9.29], [-1.95, -1.13, 9.24], [-1.93, 1.13, 10.78], [-3.92, -2.26, 10.83], [-3.88, 0.01, 12.34], [-5.86, -3.38, 12.34], [-1.95, -1.12, 14.12], [-5.84, -1.12, 14.12], [-3.9, -2.25, 15.91], [-1.95, 1.12, 15.91], [-0.0, 0.0, 17.4], [-3.9, 0.0, 17.4], [-1.95, -1.12, 18.89], [-5.84, -1.12, 18.89], [-1.95, 1.12, 20.67], [-3.9, -2.25, 20.67], [-3.76, -0.1, 22.41], [-19.25, -6.96, 22.69], [-5.87, -1.08, 23.79], [-3.76, 2.07, 24.01], [-1.85, 0.75, 25.7], [-3.99, -2.26, 25.27], [-4.56, -0.31, 26.89], [-9.77, -3.39, 7.87], [-11.69, -4.5, 9.29], [-7.8, -4.5, 9.24], [-7.78, -2.24, 10.78], [-9.76, -5.63, 10.83], [-9.72, -3.36, 12.34], [-11.71, -6.76, 12.34], [-7.79, -4.5, 14.12], [-11.69, -4.5, 14.12], [-9.74, -5.62, 15.91], [-7.79, -2.25, 15.91], [-5.84, -3.37, 17.4], [-9.74, -3.37, 17.4], [-7.79, -4.5, 18.89], [-11.69, -4.5, 18.89], [-7.79, -2.25, 20.67], [-9.74, -5.62, 20.67], [-9.77, -3.14, 22.61], [-5.96, -3.36, 22.38], [-11.77, -4.34, 24.0], [-7.86, -4.26, 24.14], [-7.79, -1.88, 25.65], [-9.9, -5.35, 25.67], [-9.79, -2.72, 27.33], [-15.61, -6.76, 7.87], [-17.53, -7.87, 9.29], [-13.64, -7.87, 9.24], [-13.62, -5.62, 10.78], [-15.61, -9.01, 10.83], [-15.57, -6.74, 12.34], [-0.02, -0.01, 12.34], [-13.64, -7.87, 14.12], [-17.53, -7.87, 14.12], [-15.58, -9.0, 15.91], [-13.64, -5.62, 15.91], [-11.69, -6.75, 17.4], [-15.58, -6.75, 17.4], [-13.64, -7.87, 18.89], [-17.53, -7.87, 18.89], [-13.64, -5.62, 20.67], [-15.58, -9.0, 20.67], [-15.63, -6.86, 22.48], [-11.68, -6.6, 22.43], [-17.34, -8.14, 24.29], [-15.56, -4.52, 23.9], [-13.63, -5.57, 25.33], [-17.14, -5.9, 25.74], [-13.3, -6.82, 27.49], [-7.43, -1.12, 52.35], [-6.91, -3.07, 52.61], [-9.32, -4.45, 51.9], [-7.96, -3.68, 50.78], [-8.32, -1.63, 50.67], [-9.18, -4.39, 49.28], [-6.89, -3.06, 48.87], [-7.36, -1.08, 48.68], [-8.41, -3.93, 47.46], [-8.89, -1.96, 47.32], [-6.6, -0.61, 46.85], [-7.9, -1.41, 45.51], [-7.5, -3.41, 45.51], [-6.6, -0.62, 44.16], [-8.89, -1.96, 43.69], [-8.4, -3.94, 43.55], [-7.36, -1.07, 42.31], [-6.87, -3.05, 42.17], [-9.16, -4.39, 41.7], [-7.86, -3.6, 40.35], [-8.25, -1.59, 40.35], [-9.16, -4.39, 39.01], [-6.87, -3.04, 38.54], [-7.35, -1.08, 38.4], [-8.41, -3.93, 37.16], [-8.89, -1.96, 37.02], [-6.6, -0.61, 36.55], [-7.9, -1.41, 35.2], [-7.5, -3.41, 35.2], [-6.6, -0.62, 33.86], [-8.89, -1.96, 33.39], [-8.4, -3.94, 33.25], [-7.32, -1.09, 32.03], [-6.86, -3.07, 31.84], [-9.17, -4.4, 31.42], [-7.82, -3.68, 29.99], [-8.24, -1.66, 30.03], [-9.2, -4.55, 28.81], [-6.84, -3.13, 28.26], [-7.33, -1.14, 28.29], [-16.2, -6.18, 52.35], [-15.68, -8.13, 52.61], [-0.55, 0.61, 51.9], [-16.72, -8.74, 50.78], [-17.08, -6.69, 50.67], [-0.41, 0.67, 49.28], [-15.66, -8.12, 48.87], [-16.13, -6.14, 48.68], [-17.17, -8.99, 47.46], [-17.66, -7.03, 47.32], [-15.37, -5.67, 46.85], [-16.67, -6.47, 45.51], [-16.27, -8.47, 45.51], [-15.36, -5.68, 44.16], [-17.65, -7.03, 43.69], [-17.17, -9.0, 43.55], [-16.12, -6.13, 42.31], [-15.64, -8.11, 42.17], [-0.39, 0.67, 41.7], [-16.62, -8.66, 40.35], [-17.02, -6.65, 40.35], [-0.39, 0.67, 39.01], [-15.64, -8.11, 38.54], [-16.12, -6.14, 38.4], [-17.17, -8.99, 37.16], [-17.66, -7.03, 37.02], [-15.37, -5.67, 36.55], [-16.67, -6.47, 35.2], [-16.27, -8.47, 35.2], [-15.36, -5.68, 33.86], [-17.65, -7.03, 33.39], [-17.17, -9.0, 33.25], [-16.13, -6.13, 32.03], [-15.65, -8.08, 31.88], [-0.44, 0.73, 31.44], [-16.68, -8.63, 30.0], [-17.08, -6.61, 30.08], [-0.44, 0.68, 28.82], [-15.66, -8.0, 28.29], [-16.27, -6.14, 28.3], [-2.07, -0.27, 52.35], [-3.5, 1.15, 52.61], [-5.91, -0.23, 51.9], [-4.55, 0.54, 50.78], [-2.96, -0.79, 50.67], [-5.77, -0.18, 49.28], [-3.48, 1.16, 48.87], [-2.0, -0.24, 48.68], [-5.0, 0.29, 47.46], [-3.53, -1.12, 47.32], [-1.25, 0.23, 46.85], [-2.55, -0.56, 45.51], [-4.1, 0.8, 45.51], [-1.24, 0.23, 44.16], [-3.53, -1.12, 43.69], [-4.99, 0.28, 43.55], [-2.0, -0.23, 42.31], [-3.46, 1.17, 42.17], [-5.75, -0.18, 41.7], [-4.45, 0.62, 40.35], [-2.9, -0.75, 40.35], [-5.75, -0.17, 39.01], [-3.46, 1.17, 38.54], [-1.99, -0.23, 38.4], [-5.0, 0.29, 37.16], [-3.53, -1.12, 37.02], [-1.25, 0.23, 36.55], [-2.55, -0.56, 35.2], [-4.1, 0.8, 35.2], [-1.24, 0.23, 33.86], [-3.53, -1.12, 33.39], [-4.99, 0.28, 33.25], [-2.01, -0.2, 32.01], [-3.49, 1.19, 31.84], [-5.77, -0.14, 31.41], [-4.47, 0.65, 29.94], [-2.91, -0.69, 30.0], [-5.83, -0.24, 28.77], [-3.46, 1.27, 28.22], [-1.93, -0.13, 28.26], [-10.84, -5.33, 52.35], [-12.27, -3.91, 52.61], [-14.67, -5.29, 51.9], [-13.32, -4.52, 50.78], [-11.73, -5.85, 50.67], [-14.53, -5.24, 49.28], [-12.25, -3.9, 48.87], [-10.77, -5.3, 48.68], [-13.76, -4.77, 47.46], [-12.3, -6.18, 47.32], [-10.01, -4.83, 46.85], [-11.31, -5.62, 45.51], [-12.86, -4.26, 45.51], [-10.01, -4.83, 44.16], [-12.3, -6.18, 43.69], [-13.76, -4.78, 43.55], [-10.76, -5.29, 42.31], [-12.23, -3.89, 42.17], [-14.52, -5.24, 41.7], [-13.21, -4.44, 40.35], [-11.66, -5.81, 40.35], [-14.52, -5.23, 39.01], [-12.23, -3.89, 38.54], [-10.76, -5.3, 38.4], [-13.76, -4.77, 37.16], [-12.3, -6.18, 37.02], [-10.01, -4.83, 36.55], [-11.31, -5.62, 35.2], [-12.86, -4.26, 35.2], [-10.01, -4.83, 33.86], [-12.3, -6.18, 33.39], [-13.76, -4.78, 33.25], [-10.75, -5.32, 32.02], [-12.23, -3.93, 31.81], [-14.52, -5.25, 31.41], [-13.25, -4.58, 29.95], [-11.7, -5.93, 30.0], [-14.67, -5.29, 28.73], [-12.16, -4.01, 28.17], [-10.71, -5.42, 28.3]], "relaxed_positions_A": [[-3.92, -0.02, 7.87], [-5.85, -1.12, 9.29], [-1.95, -1.13, 9.24], [-1.93, 1.13, 10.78], [-3.92, -2.26, 10.83], [-3.88, 0.01, 12.34], [-5.86, -3.38, 12.34], [-1.95, -1.12, 14.12], [-5.84, -1.12, 14.12], [-3.9, -2.25, 15.91], [-1.95, 1.12, 15.91], [0.0, 0.0, 17.4], [-3.9, 0.0, 17.4], [-1.95, -1.12, 18.89], [-5.84, -1.12, 18.89], [-1.95, 1.12, 20.67], [-3.9, -2.25, 20.67], [-3.77, -0.08, 22.41], [-19.26, -6.95, 22.68], [-5.87, -1.07, 23.77], [-3.76, 2.08, 23.98], [-1.86, 0.78, 25.61], [-3.98, -2.24, 25.19], [-4.56, -0.3, 26.83], [-9.77, -3.39, 7.87], [-11.69, -4.5, 9.29], [-7.8, -4.5, 9.24], [-7.78, -2.24, 10.78], [-9.76, -5.63, 10.83], [-9.72, -3.36, 12.34], [-11.71, -6.76, 12.34], [-7.79, -4.5, 14.12], [-11.69, -4.5, 14.12], [-9.74, -5.62, 15.91], [-7.79, -2.25, 15.91], [-5.84, -3.37, 17.4], [-9.74, -3.37, 17.4], [-7.79, -4.5, 18.89], [-11.69, -4.5, 18.89], [-7.79, -2.25, 20.67], [-9.74, -5.62, 20.67], [-9.78, -3.14, 22.61], [-5.95, -3.34, 22.39], [-11.78, -4.34, 23.97], [-7.87, -4.26, 24.09], [-7.8, -1.9, 25.55], [-9.89, -5.36, 25.57], [-9.8, -2.72, 27.25], [-15.61, -6.76, 7.87], [-17.53, -7.87, 9.29], [-13.64, -7.87, 9.24], [-13.62, -5.62, 10.78], [-15.61, -9.01, 10.83], [-15.57, -6.74, 12.34], [-0.02, -0.01, 12.34], [-13.64, -7.87, 14.12], [-17.53, -7.87, 14.12], [-15.58, -9.0, 15.91], [-13.64, -5.62, 15.91], [-11.69, -6.75, 17.4], [-15.58, -6.75, 17.4], [-13.64, -7.87, 18.89], [-17.53, -7.87, 18.89], [-13.64, -5.62, 20.67], [-15.58, -9.0, 20.67], [-15.62, -6.87, 22.47], [-11.68, -6.6, 22.43], [-17.34, -8.13, 24.24], [-15.56, -4.53, 23.87], [-13.63, -5.59, 25.25], [-17.16, -5.88, 25.62], [-13.3, -6.83, 27.43], [-7.42, -1.12, 52.32], [-6.9, -3.07, 52.58], [-9.31, -4.45, 51.86], [-7.95, -3.68, 50.75], [-8.31, -1.63, 50.64], [-9.17, -4.39, 49.24], [-6.88, -3.06, 48.83], [-7.35, -1.08, 48.64], [-8.4, -3.93, 47.42], [-8.88, -1.96, 47.28], [-6.59, -0.61, 46.82], [-7.9, -1.41, 45.47], [-7.5, -3.41, 45.47], [-6.59, -0.62, 44.12], [-8.88, -1.97, 43.65], [-8.39, -3.94, 43.51], [-7.35, -1.07, 42.27], [-6.86, -3.05, 42.13], [-9.15, -4.39, 41.66], [-7.85, -3.6, 40.32], [-8.25, -1.59, 40.32], [-9.15, -4.39, 38.97], [-6.86, -3.05, 38.5], [-7.34, -1.08, 38.36], [-8.4, -3.93, 37.12], [-8.88, -1.96, 36.98], [-6.59, -0.61, 36.51], [-7.9, -1.41, 35.17], [-7.5, -3.41, 35.17], [-6.59, -0.62, 33.82], [-8.88, -1.97, 33.35], [-8.39, -3.94, 33.21], [-7.32, -1.08, 32.0], [-6.85, -3.07, 31.81], [-9.16, -4.4, 31.38], [-7.84, -3.69, 29.97], [-8.23, -1.66, 30.01], [-9.19, -4.53, 28.74], [-6.85, -3.13, 28.22], [-7.34, -1.14, 28.26], [-16.19, -6.18, 52.32], [-15.67, -8.13, 52.58], [-0.54, 0.61, 51.86], [-16.72, -8.74, 50.75], [-17.07, -6.69, 50.64], [-0.4, 0.67, 49.24], [-15.65, -8.12, 48.83], [-16.12, -6.14, 48.64], [-17.16, -8.99, 47.42], [-17.65, -7.03, 47.28], [-15.36, -5.67, 46.82], [-16.66, -6.47, 45.47], [-16.26, -8.48, 45.47], [-15.36, -5.68, 44.12], [-17.64, -7.03, 43.65], [-17.16, -9.0, 43.51], [-16.11, -6.13, 42.27], [-15.63, -8.11, 42.13], [-0.38, 0.67, 41.66], [-16.61, -8.66, 40.32], [-17.01, -6.65, 40.32], [-0.38, 0.67, 38.97], [-15.63, -8.11, 38.5], [-16.11, -6.14, 38.36], [-17.16, -8.99, 37.12], [-17.65, -7.03, 36.98], [-15.36, -5.67, 36.51], [-16.66, -6.47, 35.17], [-16.26, -8.48, 35.17], [-15.36, -5.68, 33.82], [-17.64, -7.03, 33.35], [-17.16, -9.0, 33.21], [-16.14, -6.13, 32.01], [-15.64, -8.08, 31.84], [-0.42, 0.72, 31.4], [-16.69, -8.65, 29.99], [-17.08, -6.62, 30.04], [-0.43, 0.67, 28.76], [-15.68, -8.02, 28.25], [-16.27, -6.15, 28.26], [-2.06, -0.27, 52.32], [-3.5, 1.15, 52.58], [-5.9, -0.23, 51.86], [-4.54, 0.54, 50.75], [-2.95, -0.79, 50.64], [-5.76, -0.18, 49.24], [-3.47, 1.16, 48.83], [-2.0, -0.24, 48.64], [-4.99, 0.29, 47.42], [-3.52, -1.12, 47.28], [-1.24, 0.23, 46.82], [-2.54, -0.56, 45.47], [-4.09, 0.8, 45.47], [-1.23, 0.23, 44.12], [-3.52, -1.12, 43.65], [-4.98, 0.28, 43.51], [-1.99, -0.23, 42.27], [-3.46, 1.17, 42.13], [-5.74, -0.18, 41.66], [-4.44, 0.62, 40.32], [-2.89, -0.75, 40.32], [-5.74, -0.17, 38.97], [-3.45, 1.17, 38.5], [-1.99, -0.23, 38.36], [-4.99, 0.29, 37.12], [-3.52, -1.12, 36.98], [-1.24, 0.23, 36.51], [-2.54, -0.56, 35.17], [-4.09, 0.8, 35.17], [-1.23, 0.23, 33.82], [-3.52, -1.12, 33.35], [-4.98, 0.28, 33.21], [-2.02, -0.22, 31.99], [-3.48, 1.19, 31.81], [-5.76, -0.15, 31.38], [-4.47, 0.63, 29.93], [-2.9, -0.7, 29.98], [-5.82, -0.24, 28.72], [-3.48, 1.25, 28.2], [-1.93, -0.14, 28.22], [-10.83, -5.33, 52.32], [-12.26, -3.91, 52.58], [-14.66, -5.3, 51.86], [-13.31, -4.52, 50.75], [-11.72, -5.85, 50.64], [-14.52, -5.24, 49.24], [-12.24, -3.9, 48.83], [-10.76, -5.3, 48.64], [-13.75, -4.78, 47.42], [-12.29, -6.18, 47.28], [-10.0, -4.83, 46.82], [-11.3, -5.63, 45.47], [-12.85, -4.26, 45.47], [-10.0, -4.83, 44.12], [-12.29, -6.18, 43.65], [-13.75, -4.78, 43.51], [-10.76, -5.29, 42.27], [-12.22, -3.89, 42.13], [-14.51, -5.24, 41.66], [-13.2, -4.44, 40.32], [-11.65, -5.81, 40.32], [-14.51, -5.24, 38.97], [-12.22, -3.89, 38.5], [-10.75, -5.3, 38.36], [-13.75, -4.78, 37.12], [-12.29, -6.18, 36.98], [-10.0, -4.83, 36.51], [-11.3, -5.63, 35.17], [-12.85, -4.26, 35.17], [-10.0, -4.83, 33.82], [-12.29, -6.18, 33.35], [-13.75, -4.78, 33.21], [-10.75, -5.32, 32.0], [-12.22, -3.92, 31.78], [-14.52, -5.25, 31.38], [-13.28, -4.58, 29.93], [-11.69, -5.92, 29.97], [-14.68, -5.3, 28.69], [-12.17, -4.0, 28.14], [-10.71, -5.41, 28.26]], "largest_force_eV_per_A": 0.035}, "notes_on_the_results": {"warnings": ["NaTmS₂'s bare levels, and so the dipole, are those of its partly filled plane, and may be far from a real surface's. So may the line-up, where the crystals hardly bond.", "The joined cell has rearranged, moving an atom of Na in NaTmS₂ by 2.3 Å, and another search could end elsewhere."]}, "run_times": ["structure search with the learned potential PET-MAD and D3 (232 atoms): 642 s on 16 vCPUs (AMD EPYC).", "r²SCAN+rVV10 potentials and edges of a bulk crystal in our DFT code, 2 runs (4 to 16 atoms): 6 to 8 s each on 16 vCPUs (AMD EPYC, Intel Xeon).", "HSE06 band edges of a bulk crystal in our DFT code (4 atoms): 19 s on 16 vCPUs (AMD EPYC).", "HSE06 band edges of a bulk crystal in our DFT code (16 atoms): 13 s on 16 vCPUs (AMD EPYC).", "r²SCAN+rVV10 relaxation of a slab in our DFT code, 3 runs (72 to 232 atoms): 122 to 1,009 s each on 16 vCPUs (AMD EPYC).", "r²SCAN+rVV10 single point of a slab in our DFT code (232 atoms): 172 s on 60 vCPUs (AMD EPYC).", "r²SCAN+rVV10 single point of a slab in our DFT code, 2 runs (72 to 160 atoms): 63 to 209 s each on 16 vCPUs (AMD EPYC)."]}